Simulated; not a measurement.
{"material": "Pca2₁ ZrO₂(110) on F-43m NbRuSb(110)", "family": "junctions of semiconductors and insulators", "design": {"substrate": "NbRuSb", "film": "ZrO2 Pca2_1", "fit": 1}, "method": "One abrupt interface between two stoichiometric slabs in vacuum, at 0 K, with the film strained to the substrate. Indices are on the axes of each space group's standard setting. Each crystal was relaxed beforehand in r²SCAN+rVV10 in VASP. The learned potential PET-MAD ranked its faces and endings, and with D3 chose the arrangement, and but for magnetic metals and some other magnets set the film's thinning and inner displacements and each slab's far face, which DFT holds as they are. r²SCAN+rVV10 in our DFT code (PAW, 480 eV, dipole correction) relaxed up to 6 Å on each side of the interface, and the same atoms of each slab alone, for up to three pairs of endings. The values are those of the pair with the highest work of separation less the cost of its two cuts, which is the potential's less what the bare slabs gain in DFT. Band edges are those of the unstrained bulk crystals in HSE06, plus any spin–orbit shift from r²SCAN in VASP, lined up by the atoms' potentials in each slab's middle, and followed to the interface along any field there.", "check_against_measurements": {"summary": "The valence offsets were compared with published measurements on 103 pairs, whatever face was measured, and the conduction offsets on 40, many of them derived from measured gaps. They were 0.91 and 0.93 eV off (root mean square). Half of the valence offsets were within 0.38 eV, but 19 missed by over 1 eV, and the worst by 3.9 eV. Sorted afterwards, those with a face that is said to be made neutral by a partly filled plane, or with a warning of a field, did no better than predicting no change, and those with a gap of over 6 eV were about 1.2 eV off. The work and the dipole are unchecked. About a fifth of the library was added after this comparison: most of its magnets, ordered alloys and semimetals, every crystal of over 24 atoms, and those with Pr, Nd or a noble gas.", "properties": {"valence offset": {"bar": "missed, with a mean error in a change of 0.92 eV, against a bar of 0.35 and 1.76 for predicting no change", "least_change_taken_as_resolved": "0.95 eV"}, "conduction offset": {"bar": "missed, with a mean error in a change of 0.70 eV, against a bar of 0.35 and 1.42 for predicting no change", "least_change_taken_as_resolved": "0.95 eV"}}}, "known_limit": "Our DFT code often warns that a k-mesh, which is shifted off Γ, lacks the crystal's symmetry. For 107 bulk crystals with that warning, the HSE06 gaps were within 0.1 eV of VASP's. Its effect on the slabs is untested.", "warnings": ["Nothing tests how far the two crystals would react in time, or whether this interface could be grown. Other faces, endings or oxygen contents can give very different values."], "caution": "Some of these results are doubtful; see the notes after them.", "substrate": {"formula": "NbRuSb", "space_group": "F-43m", "lattice_lengths_A": [6.15, 6.15, 6.15], "face": "(110)", "cells_in_the_ending": 1, "outer_planes_before_relaxing": "NbRuSb, NbRuSb at 2.2 Å", "on_the_relaxed_bare_face": "each element's outermost atom lies at a depth of 0.0 Å for Sb, 0.4 Å for Nb and 0.4 Å for Ru", "hse06_gap_eV": 0.99, "r2scan_rvv10_gap_without_spin_orbit_coupling_eV": 0.56, "spin_orbit_coupling_included": true, "bare_ionisation_energy_eV": 4.67, "bare_electron_affinity_eV": 3.67}, "film": {"formula": "ZrO2", "space_group": "Pca2_1", "lattice_lengths_A": [5.272, 5.064, 5.085], "face": "(110)", "cells_in_the_ending": 1, "outer_planes_before_relaxing": "ZrO₃, Zr at 0.4 Å, O at 0.9 Å, O at 1.3 Å", "on_the_relaxed_bare_face": "each element's outermost atom lies at a depth of 0.0 Å for O and 0.5 Å for Zr", "note": "The lattice lengths are the unstrained crystal's, and the bare levels the strained film's.", "hse06_gap_eV": 5.5, "r2scan_rvv10_gap_without_spin_orbit_coupling_eV": 4.39, "spin_orbit_coupling_included": true, "bare_ionisation_energy_eV": 7.14, "bare_electron_affinity_eV": 1.64}, "fit": "2 cells of ZrO₂(110) on 3 of NbRuSb(110), with [1-10] along [1-1-2], in 80.2 Å² and 219 atoms; the film is strained by +4.7% and +3.0% in the plane and −2.2% along its normal", "values": {"valence_offset_eV": -3.76, "conduction_offset_eV": 0.75, "work_of_separation_J_per_m2": 1.71, "shortest_distance_across_A": 1.86, "interface_dipole_eV": -1.28, "alignment": "straddling (type I), with the lower conduction edge in NbRuSb and the higher valence edge in NbRuSb"}, "standard_errors": {}, "definitions": {"valence_offset_eV": "The film's valence edge less the substrate's.", "conduction_offset_eV": "The film's conduction edge less the substrate's.", "work_of_separation_J_per_m2": "The energy to part the interface into two relaxed slabs, with the film still strained.", "shortest_distance_across_A": "The shortest distance between an atom of the substrate and one of the film.", "interface_dipole_eV": "How far joining raises the film's levels against the substrate's, from where a common vacuum level puts them."}, "search": ["the learned potential PET-MAD, with D3's dispersion, relaxed 64 placings of 2 pairs of endings, and has a work of separation of 1.97 J/m² for this one", "NbRuSb ends, before relaxing and in one cell of its face, in NbRuSb, NbRuSb at 2.2 Å", "ZrO₂ ends, before relaxing and in one cell of its face, in ZrO₃, Zr at 0.4 Å, O at 0.9 Å, O at 1.3 Å"], "other_endings": ["in the same DFT with ZrO₂ ending in O, Zr₂O at 0.6 Å, O₂ at 0.9 Å, ZrO₃ at 2.4 Å, which ranks 0.06 J/m² behind: valence offset −3.55 eV, conduction offset +0.96 eV, dipole −0.50 eV and work of separation 1.77 J/m², with a bare ionisation energy of 7.71 eV for ZrO₂ and O–Nb nearest across (its joined cell's furthest atom, of O, moved 1.66 Å; less sure, for a field in a slab, next to no gap in the joined cell, states deep in a bare slab's gap, a rearranged joined cell and the start of a reaction or of mixing)"], "bonding": "shortest distance across 1.86 Å (O–Nb, the film's atom first); contacts within 1.17 times their covalent radii and 0.7 Å of both atoms' shortest: O–Nb 3.7 per nm² at 1.86–2.07 Å, O–Ru 1.2 per nm² at 2.30 Å, Zr–Sb 2.5 per nm² at 2.82–3.50 Å, Zr–Ru 1.2 per nm² at 2.86 Å", "structure": {"cell_A": [[4.349, 6.15, 0.0], [-8.697, 6.15, 0.0], [0.0, 0.0, 53.76]], "symbols": "Nb Ru Sb Nb Ru Sb Nb Ru Sb Nb Ru Sb Nb Ru Sb Nb Ru Sb Nb Ru Sb Nb Ru Sb Nb Ru Sb Nb Ru Sb Nb Ru Sb Nb Ru Sb Nb Ru Sb Nb Ru Sb Nb Ru Sb Nb Ru Sb Nb Ru Sb Nb Ru Sb Nb Ru Sb Nb Ru Sb Nb Ru Sb Nb Ru Sb Nb Ru Sb Nb Ru Sb Nb Ru Sb Nb Ru Sb Nb Ru Sb Nb Ru Sb Nb Ru Sb Nb Ru Sb Nb Ru Sb Nb Ru Sb Nb Ru Sb O O O Zr Zr O O Zr Zr O O O O O O Zr Zr O O Zr Zr O O O O O O Zr Zr O O Zr Zr O O O O O O Zr Zr O O Zr Zr O O O O O O Zr Zr O O Zr Zr O O O O O O Zr Zr O O Zr Zr O O O O O O Zr Zr O O Zr Zr O O O O O O Zr Zr O O Zr Zr O O O O O O Zr Zr O O Zr Zr O O O O O O Zr Zr O O Zr Zr O O O", "substrate_atoms": 99, "positions_from_the_learned_potential_A": [[-0.0, 6.2, 6.88], [-2.17, 7.69, 6.91], [-4.35, 9.34, 6.6], [-2.17, 9.21, 8.85], [-4.35, 4.67, 8.91], [-2.17, 6.14, 8.98], [-4.35, 6.16, 11.12], [-2.18, 7.69, 11.11], [-4.35, 3.08, 11.07], [-2.17, 9.22, 13.26], [-4.35, 10.76, 13.26], [-2.17, 6.15, 13.26], [-4.35, 6.15, 15.44], [-2.17, 7.69, 15.44], [-4.35, 9.22, 15.44], [-2.17, 9.22, 17.61], [-4.35, 10.76, 17.61], [-2.17, 6.15, 17.61], [-4.35, 6.15, 19.79], [-2.17, 7.69, 19.79], [-4.35, 9.22, 19.79], [-2.17, 9.22, 21.96], [-4.35, 10.76, 21.96], [-2.17, 6.15, 21.96], [-4.35, 6.16, 24.1], [-2.18, 7.7, 24.1], [-4.36, 9.23, 24.13], [-2.2, 9.26, 26.29], [-4.38, 10.76, 26.34], [-2.11, 6.15, 26.25], [-4.33, 6.46, 28.1], [-2.15, 7.8, 28.35], [-4.41, 9.36, 28.73], [-4.35, 6.2, 6.88], [-6.52, 7.69, 6.91], [-0.0, 3.19, 6.6], [-6.52, 9.21, 8.85], [-4.35, 10.82, 8.91], [-6.52, 6.14, 8.98], [0.0, 0.01, 11.12], [-6.52, 7.69, 11.11], [-4.35, 9.23, 11.07], [-6.52, 9.22, 13.26], [0.0, 4.61, 13.26], [-6.52, 6.15, 13.26], [0.0, 0.0, 15.44], [-6.52, 7.69, 15.44], [-0.0, 3.07, 15.44], [2.17, 3.07, 17.61], [0.0, 4.61, 17.61], [-6.52, 6.15, 17.61], [0.0, 0.0, 19.79], [-6.52, 7.69, 19.79], [0.0, 3.07, 19.79], [2.17, 3.07, 21.96], [0.0, 4.61, 21.96], [-6.52, 6.15, 21.96], [4.33, 6.14, 24.15], [-6.53, 7.68, 24.11], [0.01, 3.06, 24.11], [-6.51, 9.22, 26.32], [-0.0, 4.63, 26.26], [-6.58, 6.12, 26.25], [0.02, 0.08, 28.56], [-6.57, 7.71, 28.32], [-0.02, 3.16, 28.4], [-0.0, 0.06, 6.88], [-2.17, 1.54, 6.91], [-4.35, 3.19, 6.6], [-2.17, 3.06, 8.85], [0.0, 4.67, 8.91], [2.17, 6.14, 8.98], [0.0, 6.16, 11.12], [-2.18, 1.54, 11.11], [-0.0, 3.08, 11.07], [-2.17, 3.07, 13.26], [-4.35, 4.61, 13.26], [2.17, 6.15, 13.26], [-0.0, 6.15, 15.44], [2.17, 7.69, 15.44], [-4.35, 3.07, 15.44], [-2.17, 3.07, 17.61], [-4.35, 4.61, 17.61], [2.17, 6.15, 17.61], [-0.0, 6.15, 19.79], [2.17, 7.69, 19.79], [0.0, 9.22, 19.79], [-2.17, 3.07, 21.96], [-4.35, 4.61, 21.96], [2.17, 6.15, 21.96], [0.01, 6.14, 24.13], [2.19, 7.68, 24.16], [0.0, 9.2, 24.1], [-2.15, 3.05, 26.28], [-4.32, 4.62, 26.22], [2.16, 6.16, 26.38], [-0.06, 6.21, 28.64], [2.18, 7.57, 28.61], [0.06, 9.11, 28.27], [0.56, 5.74, 47.15], [-0.04, 0.67, 47.16], [2.98, 4.24, 46.88], [-1.32, 5.14, 46.67], [0.55, 8.06, 46.66], [-1.73, 3.05, 46.64], [1.24, 2.78, 45.84], [1.75, 4.97, 45.43], [-0.5, 1.75, 45.48], [1.71, 7.12, 45.16], [-0.42, 4.95, 44.94], [3.97, 5.7, 44.95], [-1.4, 2.73, 43.65], [2.11, 4.03, 43.62], [0.92, 1.34, 43.4], [0.91, 8.24, 43.3], [-1.45, 5.07, 43.15], [0.45, 6.3, 42.78], [3.5, 6.02, 42.26], [-0.31, 2.0, 41.81], [1.82, 4.97, 41.7], [-0.39, 4.16, 41.6], [-2.5, 2.12, 41.44], [1.9, 2.79, 41.41], [0.87, 5.95, 40.05], [0.04, 1.09, 40.03], [3.16, 4.58, 39.87], [-1.21, 5.29, 39.77], [0.88, 8.29, 39.65], [-1.64, 3.36, 39.21], [1.41, 3.07, 38.69], [1.95, 5.2, 38.24], [-0.26, 2.02, 38.13], [1.87, 7.36, 38.03], [-0.23, 5.32, 37.87], [4.16, 5.99, 37.84], [-1.22, 3.0, 36.48], [2.3, 4.29, 36.46], [1.08, 1.63, 36.3], [-3.3, 2.34, 36.2], [-1.21, 5.34, 36.08], [0.62, 6.56, 35.64], [3.71, 6.26, 35.08], [-0.15, 2.28, 34.72], [1.98, 5.27, 34.61], [-0.23, 4.42, 34.45], [-2.26, 2.29, 34.28], [2.05, 3.08, 34.28], [1.06, 6.16, 32.83], [0.37, 1.36, 32.88], [3.36, 4.84, 32.75], [-1.08, 5.62, 32.6], [-3.26, 2.36, 32.49], [-1.34, 3.66, 31.98], [1.66, 3.41, 31.41], [2.14, 5.49, 31.09], [-0.13, 2.25, 31.1], [2.19, 7.62, 30.94], [0.06, 5.77, 30.53], [4.28, 6.17, 30.63], [-3.79, 8.82, 47.15], [-4.39, 3.74, 47.16], [-1.37, 7.31, 46.88], [-5.66, 8.21, 46.67], [-3.8, 11.14, 46.66], [-6.08, 6.13, 46.64], [-3.11, 5.85, 45.84], [-2.6, 8.04, 45.43], [-4.85, 4.82, 45.48], [-2.64, 10.19, 45.16], [-4.77, 8.03, 44.94], [-0.38, 8.77, 44.95], [-5.74, 5.81, 43.65], [-2.24, 7.11, 43.62], [-3.43, 4.42, 43.4], [-3.44, 11.32, 43.3], [-5.8, 8.15, 43.15], [-3.9, 9.38, 42.78], [-0.85, 9.1, 42.26], [-4.66, 5.08, 41.81], [-2.52, 8.05, 41.7], [-4.74, 7.23, 41.6], [-6.84, 5.19, 41.44], [-2.45, 5.86, 41.41], [-3.48, 9.03, 40.05], [-4.31, 4.17, 40.03], [-1.19, 7.65, 39.87], [-5.56, 8.37, 39.77], [-3.47, 11.37, 39.65], [-5.99, 6.44, 39.21], [-2.94, 6.14, 38.69], [-2.4, 8.28, 38.24], [-4.61, 5.1, 38.13], [-2.48, 10.43, 38.03], [-4.58, 8.39, 37.87], [-0.19, 9.06, 37.84], [-5.57, 6.08, 36.48], [-2.05, 7.36, 36.46], [-3.27, 4.7, 36.3], [-7.64, 5.42, 36.2], [-5.56, 8.42, 36.08], [-3.73, 9.64, 35.64], [-0.68, 9.36, 35.14], [-4.47, 5.34, 34.76], [-2.36, 8.3, 34.59], [-4.6, 7.49, 34.46], [-6.63, 5.35, 34.22], [-2.25, 6.16, 34.28], [-3.44, 9.09, 32.68], [-3.84, 4.42, 33.05], [-0.94, 7.89, 32.85], [-5.49, 8.72, 32.69], [-7.68, 5.47, 32.5], [-5.72, 6.86, 31.96], [-2.65, 6.47, 31.51], [-1.99, 8.6, 31.11], [-4.47, 5.32, 31.35], [-2.13, 10.69, 31.19], [-4.05, 5.25, 29.44], [-4.41, 3.16, 30.96]], "relaxed_positions_A": [[0.0, 6.2, 6.88], [-2.17, 7.69, 6.91], [-4.35, 9.34, 6.6], [-2.17, 9.21, 8.85], [-4.35, 4.67, 8.91], [-2.17, 6.14, 8.98], [-4.35, 6.16, 11.12], [-2.18, 7.69, 11.11], [-4.35, 3.08, 11.07], [-2.17, 9.22, 13.26], [-4.35, 10.76, 13.26], [-2.17, 6.15, 13.26], [-4.35, 6.15, 15.44], [-2.17, 7.69, 15.44], [-4.35, 9.22, 15.44], [-2.17, 9.22, 17.61], [-4.35, 10.76, 17.61], [-2.17, 6.15, 17.61], [-4.35, 6.15, 19.79], [-2.17, 7.69, 19.79], [-4.35, 9.22, 19.79], [-2.17, 9.22, 21.96], [-4.35, 10.76, 21.96], [-2.17, 6.15, 21.96], [-4.35, 6.18, 24.11], [-2.19, 7.71, 24.11], [-4.37, 9.24, 24.13], [-2.2, 9.27, 26.28], [-4.38, 10.75, 26.33], [-2.09, 6.16, 26.24], [-4.29, 6.43, 28.1], [-2.1, 7.76, 28.36], [-4.38, 9.35, 28.71], [-4.35, 6.2, 6.88], [-6.52, 7.69, 6.91], [-0.0, 3.19, 6.6], [-6.52, 9.21, 8.85], [-4.35, 10.82, 8.91], [-6.52, 6.14, 8.98], [0.0, 0.01, 11.12], [-6.52, 7.69, 11.11], [-4.35, 9.23, 11.07], [-6.52, 9.22, 13.26], [0.0, 4.61, 13.26], [-6.52, 6.15, 13.26], [0.0, 0.0, 15.44], [-6.52, 7.69, 15.44], [0.0, 3.07, 15.44], [2.17, 3.07, 17.61], [0.0, 4.61, 17.61], [-6.52, 6.15, 17.61], [0.0, 0.0, 19.79], [-6.52, 7.69, 19.79], [0.0, 3.07, 19.79], [2.17, 3.07, 21.96], [0.0, 4.61, 21.96], [-6.52, 6.15, 21.96], [4.33, 6.14, 24.16], [-6.53, 7.69, 24.12], [0.01, 3.07, 24.12], [-6.53, 9.2, 26.35], [-0.01, 4.61, 26.27], [-6.58, 6.12, 26.26], [0.04, 0.05, 28.61], [-6.57, 7.69, 28.34], [-0.05, 3.17, 28.44], [0.0, 0.06, 6.88], [-2.17, 1.54, 6.91], [-4.35, 3.19, 6.6], [-2.17, 3.06, 8.85], [0.0, 4.67, 8.91], [2.17, 6.14, 8.98], [0.0, 6.16, 11.12], [-2.18, 1.54, 11.11], [0.0, 3.08, 11.07], [-2.17, 3.07, 13.26], [-4.35, 4.61, 13.26], [2.17, 6.15, 13.26], [0.0, 6.15, 15.44], [2.17, 7.69, 15.44], [-4.35, 3.07, 15.44], [-2.17, 3.07, 17.61], [-4.35, 4.61, 17.61], [2.17, 6.15, 17.61], [0.0, 6.15, 19.79], [2.17, 7.69, 19.79], [0.0, 9.22, 19.79], [-2.17, 3.07, 21.96], [-4.35, 4.61, 21.96], [2.17, 6.15, 21.96], [0.02, 6.14, 24.13], [2.18, 7.67, 24.17], [0.01, 9.2, 24.1], [-2.14, 3.06, 26.31], [-4.31, 4.65, 26.21], [2.15, 6.15, 26.42], [-0.12, 6.16, 28.72], [2.18, 7.54, 28.69], [0.07, 9.12, 28.26], [0.56, 5.7, 47.19], [-0.05, 0.62, 47.2], [2.97, 4.19, 46.92], [-1.32, 5.09, 46.71], [0.54, 8.02, 46.7], [-1.74, 3.01, 46.68], [1.23, 2.73, 45.88], [1.74, 4.92, 45.47], [-0.51, 1.7, 45.52], [1.7, 7.07, 45.2], [-0.43, 4.91, 44.98], [3.96, 5.65, 44.99], [-1.4, 2.69, 43.69], [2.1, 3.99, 43.66], [0.91, 1.3, 43.44], [0.9, 8.2, 43.34], [-1.46, 5.03, 43.2], [0.44, 6.26, 42.82], [3.49, 5.98, 42.3], [-0.32, 1.96, 41.85], [1.82, 4.93, 41.74], [-0.4, 4.11, 41.64], [-2.5, 2.07, 41.48], [1.89, 2.74, 41.46], [0.86, 5.91, 40.09], [0.03, 1.05, 40.07], [3.15, 4.53, 39.91], [-1.22, 5.25, 39.81], [0.87, 8.25, 39.69], [-1.65, 3.32, 39.25], [1.4, 3.03, 38.73], [1.94, 5.16, 38.28], [-0.27, 1.98, 38.17], [1.86, 7.31, 38.07], [-0.24, 5.27, 37.91], [4.15, 5.94, 37.88], [-1.23, 2.96, 36.52], [2.29, 4.25, 36.5], [1.07, 1.58, 36.34], [-3.3, 2.3, 36.24], [-1.22, 5.3, 36.12], [0.61, 6.52, 35.68], [3.7, 6.22, 35.15], [-0.16, 2.23, 34.73], [1.99, 5.22, 34.62], [-0.2, 4.37, 34.52], [-2.27, 2.26, 34.34], [2.08, 3.04, 34.33], [1.08, 6.13, 32.9], [0.38, 1.35, 32.94], [3.38, 4.81, 32.79], [-1.08, 5.58, 32.6], [-3.26, 2.31, 32.52], [-1.36, 3.61, 32.05], [1.67, 3.37, 31.48], [2.11, 5.45, 31.12], [-0.15, 2.22, 31.09], [2.19, 7.57, 30.98], [0.04, 5.78, 30.66], [4.34, 6.18, 30.68], [-3.79, 8.77, 47.19], [-4.4, 3.7, 47.2], [-1.38, 7.27, 46.92], [-5.67, 8.17, 46.71], [-3.81, 11.09, 46.7], [-6.09, 6.08, 46.68], [-3.12, 5.81, 45.88], [-2.61, 8.0, 45.47], [-4.85, 4.78, 45.52], [-2.65, 10.15, 45.2], [-4.78, 7.98, 44.98], [-0.39, 8.73, 44.99], [-5.75, 5.76, 43.69], [-2.25, 7.06, 43.66], [-3.44, 4.37, 43.44], [-3.45, 11.27, 43.34], [-5.8, 8.1, 43.2], [-3.91, 9.33, 42.82], [-0.86, 9.05, 42.3], [-4.67, 5.03, 41.85], [-2.53, 8.0, 41.74], [-4.75, 7.19, 41.64], [-6.85, 5.15, 41.48], [-2.46, 5.82, 41.46], [-3.49, 8.98, 40.09], [-4.32, 4.12, 40.07], [-1.19, 7.61, 39.91], [-5.57, 8.32, 39.81], [-3.48, 11.32, 39.69], [-6.0, 6.39, 39.25], [-2.94, 6.1, 38.73], [-2.41, 8.23, 38.28], [-4.62, 5.05, 38.17], [-2.49, 10.39, 38.07], [-4.59, 8.35, 37.91], [-0.2, 9.02, 37.88], [-5.58, 6.03, 36.52], [-2.06, 7.32, 36.5], [-3.28, 4.66, 36.34], [-7.65, 5.37, 36.24], [-5.57, 8.37, 36.12], [-3.73, 9.59, 35.68], [-0.7, 9.3, 35.2], [-4.49, 5.29, 34.78], [-2.36, 8.24, 34.57], [-4.59, 7.43, 34.54], [-6.64, 5.33, 34.28], [-2.24, 6.1, 34.34], [-3.44, 9.0, 32.73], [-3.87, 4.36, 33.1], [-0.94, 7.84, 32.9], [-5.5, 8.68, 32.71], [-7.67, 5.46, 32.51], [-5.73, 6.81, 32.0], [-2.66, 6.4, 31.58], [-1.97, 8.53, 31.11], [-4.47, 5.27, 31.36], [-2.13, 10.63, 31.24], [-4.13, 5.16, 29.45], [-4.38, 3.09, 30.99]], "largest_force_eV_per_A": 0.073}, "notes_on_the_results": {"warnings": ["Alone, the slab of NbRuSb has states deep in its gap, as a face that isn't fully reconstructed does. Its bare levels, the dipole and the work may therefore be far from a real surface's, and so may the line-up where the crystals hardly bond.", "In the slab of ZrO₂, the elements' potentials have shifted from the bulk's by amounts that differ by 0.25 eV, and their mean places its edges.", "The joined cell has next to no gap in r²SCAN, so the offsets depend on how the states there are filled.", "The joined cell has rearranged, moving an atom of O in ZrO₂ by 3.7 Å, and another search could end elsewhere.", "The crystals have begun to react or mix, and the values include that. These atoms have lost at least half of their shortest bonds to their own crystal, and are bonded to the other: 1 O of ZrO₂ (from Zr to Nb)."]}, "run_times": ["structure search with the learned potential PET-MAD and D3 (219 atoms): 720 s on 16 vCPUs (AMD EPYC).", "r²SCAN+rVV10 potentials and edges of a bulk crystal in our DFT code, 2 runs (3 to 12 atoms): 7 to 8 s each on 16 vCPUs (Intel Xeon).", "HSE06 band edges of a bulk crystal in our DFT code, 2 runs (3 to 12 atoms): 8 to 9 s each on 16 vCPUs (AMD EPYC).", "r²SCAN+rVV10 relaxation of a slab in our DFT code, 6 runs (99 to 219 atoms): 56 to 3,636 s each on 16 vCPUs (AMD EPYC, Intel Xeon).", "r²SCAN+rVV10 single point of a slab in our DFT code, 5 runs (99 to 219 atoms): 53 to 367 s each on 16 vCPUs (AMD EPYC, Intel Xeon)."]}